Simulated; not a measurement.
{"formula": "Ni11In5", "space_group": "P2/m", "property": "orbital make-up of the electronic states", "method": {"name": "r²SCAN, with Löwdin's projections of the states", "program": "our DFT code", "known_error": "In our tests on 61 crystals, our DFT code and VASP agreed within 0.05 eV on a centre and 1 point on a share nine times in ten, but another choice of orbitals often changes a share by 10 to 60% of itself, and typically moves a centre by 0.1 eV, or by 0.3 for an early metal's d and 0.7 for a metal's p."}, "notes": ["Our DFT code projects the states on free atoms' orbitals, made orthogonal by Löwdin's method, and our own script averages over energy, so counts and shares are approximate.", "A shell's centre is the mean energy of the middle 80% of its filled states, over all its element's atoms, and its marks are the means around their 10% and 90% points. Its count includes its share of the bonds, so a formally empty shell has one too.", "Energies are from the Fermi level, and states are counted down to −12 eV, or −17 for In 5s and In 5p. A shell may have gaps between its marks, so its centre is a mean and needn't be a level. Weight in a distant band can pull a mark far out, and the centre too.", "Densities of states are of both spins, and are converged to about 5%, except beside narrow peaks and in dips. Those at the Fermi level are averaged over about 0.1 eV, so beside a steep edge they take in its tail.", "The rest of the states lies in shells that aren't named, such as most elements' outer s, or in no orbital, as between the atoms. Most metals' empty p shells aren't projected on, so their neighbours' counts and shares take in part of that weight.", "These states are calculated without spin–orbit coupling, which would split In 5p."], "caution": "The crystal's structure or ground state is in some doubt; see the notes after the results.", "values": {"filled_shells": {"Ni 3d": {"electrons_per_atom": 8.9, "centre_eV": -1.64, "lower_mark_eV": -3.1, "upper_mark_eV": -0.6}, "In 5s": {"electrons_per_atom": 1.2, "centre_eV": -6.59, "lower_mark_eV": -9.4, "upper_mark_eV": -2.5}, "In 5p": {"electrons_per_atom": 2.4, "centre_eV": -4.04, "lower_mark_eV": -7.7, "upper_mark_eV": -1.5}}, "states_at_the_fermi_level_per_eV_per_atom": 0.62, "mean_states_per_eV_per_atom_in_ranges_from_the_fermi_level": {"−1.5 to 0 eV": 2.1, "−0.3 to 0 eV": 0.62, "0 to 0.3 eV": 0.47, "0 to 1.5 eV": 0.42}, "shares_at_the_fermi_level_percent": {"Ni 3d": 84, "In 5p": 8, "In 5s": 3, "the rest": 5}, "states_at_the_fermi_level_per_eV_per_atom_of_its_element": {"Ni 3d": 0.76, "In 5s": 0.061, "In 5p": 0.16}}, "structure": {"cell": {"a": 5.262, "b": 3.826, "c": 10.567, "beta": 93.49}, "sites": [["Ni", "1a", 0, 0, 0], ["Ni", "1c", 0, 0, 0.5], ["Ni", "1d", 0.5, 0, 0], ["Ni", "2m", 0.0299, 0, 0.2449], ["Ni", "2m", 0.4721, 0, 0.7574], ["Ni", "2n", 0.238, 0.5, 0.8825], ["Ni", "2n", 0.278, 0.5, 0.3726], ["In", "1g", 0.5, 0, 0.5], ["In", "2n", 0.2053, 0.5, 0.6414], ["In", "2n", 0.2632, 0.5, 0.1251]], "relaxed_in": "r²SCAN", "starting_structure": "a guess, made by putting other elements into another crystal's structure, and relaxing or resizing it with learned potentials"}, "ground_state": {"method": "r²SCAN", "program": "our DFT code", "energy_above_hull_meV_per_atom": 98, "magnetic_order": "antiferromagnetic", "kind_of_order_is_decided_in_this_method": false}, "notes_on_the_results": {"notes": ["Within 1.5 eV of the Fermi level the density of states, per eV and atom and averaged over about 0.1 eV, is highest (3.28) at −1.15 eV. It stays above half of that from −2.88 to −0.48 eV, which reaches beyond those 1.5 eV. Within 1.5 eV of the Fermi level it is lowest (0.30) at the upper end of that range.", "The remaining notes are on the crystal's structure and ground state.", "The magnetic order is undecided, since the lowest states are too close to rank with confidence. DFT often gives a metal weak moments that the real one lacks, so this one's may not be real."]}, "run_times": {"this_property": ["Our DFT code, r²SCAN single point with density of states (32 atoms, 189 k-points, 884-point k-mesh for the density of states, spin-polarised): 9.4 min on 16 vCPUs (Intel Xeon)."]}}